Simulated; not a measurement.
{"formula": "FrGdTe2", "space_group": "R-3m", "property": "band gap", "method": {"name": "HSE06, without phonons or spin–orbit coupling, but for the values that name the coupling", "program": "dft", "known_error": "In our tests on 150 semiconductors to which it gave 1 to 4 eV, HSE06 missed the measured gap by 0.3 eV on average, and was up to about 1 eV too narrow in ionic ones."}, "notes": ["Whether the gap is direct is judged in the zone of the magnetic cell, which is twice as large as the crystal's primitive cell and folds its bands.", "That is with the moments along c, and is only an estimate, since a magnet's band edges may be other states in the two methods.", "The remaining notes are on the crystal's structure and ground state.", "Nearly all the compounds of Fr from which the hull is built are copies of like elements' compounds, so a missing competing phase is likelier than usual.", "r²SCAN+rVV10 can choose the wrong magnetic order, or give one to a crystal that really has none."], "structure": {"cell": {"a": 4.547, "c": 27.097}, "sites": [["Fr", "3a", 0, 0, 0], ["Gd", "3b", 0, 0, 0.5], ["Te", "6c", 0, 0, 0.2296]], "relaxed_in": "r²SCAN+rVV10", "starting_structure": "a guess, made by putting other elements into another crystal's structure, with its cell estimated from like compounds, by learned potentials and a fit to DFT's volumes"}, "values": {"band_gap_eV": 1.92, "gap_type": "indirect", "least_direct_gap_eV": 2.02, "band_gap_with_spin_orbit_eV": 1.65}, "ground_state": {"method": "r²SCAN+rVV10", "program": "dft", "energy_above_hull_meV_per_atom": 0, "band_gap_eV": 1.59, "band_gap_with_spin_orbit_eV": 1.32, "magnetic_order": "antiferromagnetic"}, "notes_on_the_results": {"notes": ["The gap with spin–orbit coupling is HSE06's, less the 0.27 eV that the coupling takes from the gap in r²SCAN+rVV10 on this structure."]}, "run_times": {"this_property": ["HSE06 single point with band energies (8 atoms, 25 k-points, bands at 7 k-points, spin-polarised): 48 s on 32 vCPUs (Intel Xeon).", "PBEsol+U single point (8 atoms, 10 k-points, spin-polarised): 6 s on 4 vCPUs (AMD EPYC).", "HSE06 single point (8 atoms, 25 k-points, spin-polarised): 26 s on 16 vCPUs (Intel Xeon).", "Together these used 33 vCPU-minutes."]}}